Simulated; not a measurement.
{"formula": "FrOCN", "space_group": "Ima2", "property": "orbital make-up of the electronic states", "method": {"name": "r²SCAN, with Löwdin's projections of the states", "program": "our DFT code", "known_error": "In our tests on 61 crystals, our DFT code and VASP agreed within 0.05 eV on a centre and 1 point on a share nine times in ten, but another choice of orbitals often changes a share by 10 to 60% of itself, and typically moves a centre by 0.1 eV, or by 0.3 for an early metal's d and 0.7 for a metal's p."}, "notes": ["Our DFT code projects the states on free atoms' orbitals, made orthogonal by Löwdin's method, and our own script averages over energy, so counts and shares are approximate.", "A shell's centre is the mean energy of the middle 80% of its filled states, over all its element's atoms, and its marks are the means around their 10% and 90% points. Its count includes its share of the bonds, so a formally empty shell has one too.", "What a shell has below the lowest energy that is counted, as in the 2s bands of N, O and F, is left out, so its count can be short.", "Energies are from the valence-band top, and states are counted down to −12 eV. A shell may have gaps between its marks, so its centre is a mean and needn't be a level. Weight in a distant band can pull a mark far out, and the centre too.", "The shares of the highest filled and the lowest empty state are means over any states that are degenerate with them. Those within 0.3 eV can differ, since a flatter band nearby can outweigh that state.", "The values leave out spin–orbit coupling.", "The remaining notes are on the crystal's structure and ground state.", "Nearly all the compounds of Fr from which the hull is built are copies of like elements' compounds, so a missing competing phase is likelier than usual.", "The gap in r²SCAN is typically 20 to 30% too narrow, by our tests.", "With spin–orbit coupling a gap in r²SCAN is usually too narrow, so it needn't be nearer the real one than the gap without."], "caution": "Some of these results are doubtful; see the notes after them.", "structure": {"cell": {"a": 8.259, "b": 6.593, "c": 6.68}, "sites": [["Fr", "4a", 0, 0, 0], ["C", "4b", 0.25, 0.0018, 0.5014], ["O", "4b", 0.25, 0.1303, 0.3701], ["N", "4b", 0.25, 0.6227, 0.1301]], "relaxed_in": "r²SCAN", "starting_structure": "a guess, made by putting other elements into another crystal's structure, with its cell estimated from like compounds, by learned potentials and a fit to DFT's volumes"}, "values": {"filled_shells": {"C 2p": {"electrons_per_atom": 1.9, "centre_eV": -4.1, "lower_mark_eV": -5.7, "upper_mark_eV": -1.0}, "O 2p": {"electrons_per_atom": 4.7, "centre_eV": -3.69, "lower_mark_eV": -6.6, "upper_mark_eV": -0.2}, "N 2p": {"electrons_per_atom": 3.9, "centre_eV": -1.51, "lower_mark_eV": -4.5, "upper_mark_eV": -0.1}}, "shares_within_0.3_eV_of_the_valence_band_top_percent": {"N 2p": 52, "O 2p": 37, "C 2p": 7, "the rest": 4}, "shares_within_0.3_eV_of_the_conduction_band_bottom_percent": {"C 2p": 1, "O 2p": 1, "the rest": 99}, "shares_of_the_highest_filled_state_percent": {"N 2p": 50, "O 2p": 36, "C 2p": 7, "the rest": 7}, "shares_of_the_lowest_empty_state_percent": {"C 2p": 1, "the rest": 99}}, "ground_state": {"method": "r²SCAN", "program": "our DFT code", "energy_above_hull_meV_per_atom": 0, "magnetic_order": "none"}, "notes_on_the_results": {"notes": ["The rest of the states lies in shells that aren't named, such as most elements' outer s, or in no orbital, as between the atoms. At the conduction-band bottom it is so large that the named shells are a poor description. Most metals' empty p shells aren't projected on, so their neighbours' counts and shares take in part of that weight."]}, "run_times": {"this_property": ["Our DFT code, r²SCAN single point with density of states (8 atoms, 6×6×6 k-mesh, 12×12×12 k-mesh for the density of states): 33 s on 16 vCPUs (Intel Xeon)."]}}